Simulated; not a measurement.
{"series": "Adsorption of compounds of Hf on amorphous SiO₂ with 4.1 Si–CH₃ per nm²", "what_changes": "the ligands", "about": "These values are gathered from the members' own records, and the series may have further members that aren't given here. A pair of members is compared in the methods that have both. The methods disagree on it if two put it in opposite orders, each by more than any stated margin, and it's otherwise too close to tell if one is within that margin. Signs are counted likewise. A percentage is null where the mean size is within the margin. Agreement between methods doesn't show that they're right.", "quantities": [{"quantity": "adsorption energy, in eV", "methods_and_checks": ["Plane-wave PAW DFT, with one adsorbate in a periodic slab's cell. A learned potential proposed the poses, r²SCAN+rVV10 relaxed the best, and the other functionals took its lowest structure, which they relaxed again on metals and left as it was elsewhere, so another form may be lower in them. Each value is for the lowest structure found in which the adsorbate stays whole, counted from the clean slab and the free adsorbate, and is negative for binding. A member that reacted in every start, or in effect in its lowest structure, is missing. Reactions weren't searched for and no barrier was calculated, so a member with no remark on a lower product may be only metastable too. Members can also differ in their cell, as each one's coverage shows, and unlike surfaces in their slab's thickness and in how fully they're ended."], "members": [{"member": "HfF4", "note": "0.7 per nm²; Hf bonded to the surface's O at 2.40 Å, reaching below the outermost atoms; its class is unchecked against measurements", "r²SCAN+rVV10": -1.01, "rev-vdW-DF2": -0.72, "RPBE-D3": -0.48, "HSE06-D3": -0.93, "ωB97M-V": -1.0}, {"member": "HfCl4", "note": "0.7 per nm²; Hf bonded to the surface's O at 2.35 Å; the search also met a lower product of a reaction, at -1.33 eV in r²SCAN+rVV10; its class is unchecked against measurements", "r²SCAN+rVV10": -0.93, "rev-vdW-DF2": -0.76, "RPBE-D3": -0.64, "HSE06-D3": -1.05, "ωB97M-V": -1.07}, {"member": "HfBr4", "note": "0.7 per nm²; Hf bonded to the surface's O at 2.35 Å; its class is unchecked against measurements", "r²SCAN+rVV10": -0.89, "rev-vdW-DF2": -0.71, "RPBE-D3": -0.65, "HSE06-D3": -1.11, "ωB97M-V": -1.07}, {"member": "HfI4", "note": "0.7 per nm²; Hf bonded to the surface's O at 2.34 Å; the search also met a lower product of a reaction, at -1.15 eV in r²SCAN+rVV10; its class is unchecked against measurements", "r²SCAN+rVV10": -0.82, "rev-vdW-DF2": -0.66, "RPBE-D3": -0.62, "HSE06-D3": -1.2, "ωB97M-V": -1.1}, {"member": "Hf(OMe)4", "note": "0.7 per nm²; Hf bonded to the surface's O at 2.21 Å, reaching below the outermost atoms; counted from the monomer, though its vapour can be largely dimers; its class is unchecked against measurements", "r²SCAN+rVV10": -1.03, "rev-vdW-DF2": -0.68, "RPBE-D3": -0.48, "HSE06-D3": -0.92, "ωB97M-V": -1.12}, {"member": "HfCp2Cl2", "note": "0.7 per nm²; no bond to the surface; its class is unchecked against measurements", "r²SCAN+rVV10": -0.69, "rev-vdW-DF2": -0.65, "RPBE-D3": -0.75, "HSE06-D3": -0.84, "ωB97M-V": -0.79}, {"member": "HfCp2Me2", "note": "0.7 per nm²; no bond to the surface; its class is unchecked against measurements", "r²SCAN+rVV10": -0.6, "rev-vdW-DF2": -0.57, "RPBE-D3": -0.68, "HSE06-D3": -0.74, "ωB97M-V": -0.69}, {"member": "Hf(OEt)4", "note": "0.3 per nm²; Hf bonded to the surface's O at 2.65 Å, reaching below the outermost atoms; counted from the monomer, though its vapour can be largely dimers; its class is unchecked against measurements", "r²SCAN+rVV10": -0.95, "rev-vdW-DF2": -0.78, "RPBE-D3": -0.82, "HSE06-D3": -0.98, "ωB97M-V": -1.05}, {"member": "Hf(MeCp)2Me(OMe)", "note": "0.7 per nm²; no bond to the surface, reaching below the outermost atoms; its class is unchecked against measurements", "r²SCAN+rVV10": -0.8, "rev-vdW-DF2": -0.73, "RPBE-D3": -0.88, "HSE06-D3": -0.96, "ωB97M-V": -0.92}, {"member": "HfCp(NMe2)3", "note": "0.7 per nm²; no bond to the surface, reaching below the outermost atoms; its class is unchecked against measurements", "r²SCAN+rVV10": -0.76, "rev-vdW-DF2": -0.69, "RPBE-D3": -0.83, "HSE06-D3": -0.89, "ωB97M-V": -0.85}, {"member": "Hf(OiPr)4", "note": "0.3 per nm²; Hf partly bonded to the surface's O at 2.96 Å, reaching below the outermost atoms; counted from the monomer, though its vapour can be largely dimers; the search also met a lower product of a reaction, at -1.53 eV in r²SCAN+rVV10; its class is unchecked against measurements", "r²SCAN+rVV10": -0.95, "rev-vdW-DF2": -0.81, "RPBE-D3": -0.92, "HSE06-D3": -1.05, "ωB97M-V": -1.08}, {"member": "Hf(NEtMe)4", "note": "0.7 per nm²; no bond to the surface, reaching below the outermost atoms; its class is unchecked against measurements", "r²SCAN+rVV10": -0.89, "rev-vdW-DF2": -0.83, "RPBE-D3": -0.94, "HSE06-D3": -1.07, "ωB97M-V": -1.04}, {"member": "Hf(NEt2)4", "note": "0.3 per nm²; no bond to the surface, reaching below the outermost atoms; its class is unchecked against measurements", "r²SCAN+rVV10": -0.82, "rev-vdW-DF2": -0.69, "RPBE-D3": -0.85, "HSE06-D3": -0.95, "ωB97M-V": -0.97}], "agreement": {"margin": 0.05, "all methods": {"on_each_member's_sign": {"agree": 13, "disagree": 0}, "on_each_pair's_order": {"agree": 16, "disagree": 45, "too_close_to_tell": 17}}, "rev-vdW-DF2 against r²SCAN+rVV10": {"on_each_member's_sign": {"agree": 13, "disagree": 0}, "on_each_pair's_order": {"agree": 36, "disagree": 7, "too_close_to_tell": 35}, "mean_difference": 0.143, "mean_absolute_difference_as_percent_of_the_mean_size": 16.7, "mean_absolute_difference_in_changes_between_members_as_percent_of_their_mean_size": 73.6}, "RPBE-D3 against r²SCAN+rVV10": {"on_each_member's_sign": {"agree": 13, "disagree": 0}, "on_each_pair's_order": {"agree": 23, "disagree": 35, "too_close_to_tell": 20}, "mean_difference": 0.123, "mean_absolute_difference_as_percent_of_the_mean_size": 21.0, "mean_absolute_difference_in_changes_between_members_as_percent_of_their_mean_size": 173.1}, "HSE06-D3 against r²SCAN+rVV10": {"on_each_member's_sign": {"agree": 13, "disagree": 0}, "on_each_pair's_order": {"agree": 37, "disagree": 19, "too_close_to_tell": 22}, "mean_difference": -0.119, "mean_absolute_difference_as_percent_of_the_mean_size": 17.3, "mean_absolute_difference_in_changes_between_members_as_percent_of_their_mean_size": 93.1}, "ωB97M-V against r²SCAN+rVV10": {"on_each_member's_sign": {"agree": 13, "disagree": 0}, "on_each_pair's_order": {"agree": 47, "disagree": 5, "too_close_to_tell": 26}, "mean_difference": -0.124, "mean_absolute_difference_as_percent_of_the_mean_size": 14.6, "mean_absolute_difference_in_changes_between_members_as_percent_of_their_mean_size": 47.9}}}]}